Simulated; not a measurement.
{"formula": "U2PtCu3Si4", "space_group": "P-4m2", "property": "orbital make-up of the electronic states", "method": {"name": "r²SCAN, with Löwdin's projections of the states", "program": "our DFT code", "known_error": "In our tests on 61 crystals, our DFT code and VASP agreed within 0.05 eV on a centre and 1 point on a share nine times in ten, but another choice of orbitals often changes a share by 10 to 60% of itself, and typically moves a centre by 0.1 eV, or by 0.3 for an early metal's d and 0.7 for a metal's p."}, "notes": ["Our DFT code projects the states on free atoms' orbitals, made orthogonal by Löwdin's method, and our own script averages over energy, so counts and shares are approximate.", "A shell's centre is the mean energy of the middle 80% of its filled states, over all its element's atoms, and its marks are the means around their 10% and 90% points. Its count includes its share of the bonds, so a formally empty shell has one too.", "Energies are from the Fermi level, and states are counted down to −12 eV, or −17 for U 6d and Si 3p. A shell may have gaps between its marks, so its centre is a mean and needn't be a level. Weight in a distant band can pull a mark far out, and the centre too.", "In reality the 5f states of U are much changed by spin–orbit coupling and by correlation, which are left out, so their figures are only a rough guide.", "Densities of states are of both spins, and are converged to about 5%, except beside narrow peaks and in dips. Those at the Fermi level are averaged over about 0.1 eV, so beside a steep edge they take in its tail.", "The rest of the states lies in shells that aren't named, such as most elements' outer s, or in no orbital, as between the atoms. Most metals' empty p shells aren't projected on, so their neighbours' counts and shares take in part of that weight.", "The d shell of U is wide enough to take in part of the neighbours' states, so its weight in the filled states and at the Fermi level can be too high.", "These states are calculated without spin–orbit coupling, which would split Pt 5d.", "The remaining notes are on the crystal's structure and ground state.", "A partly filled 5f shell has several states in r²SCAN, and a calculation can end in one that is up to 0.1 eV per atom above the lowest, with another gap and another ranking of the magnetic orders. In our tests, r²SCAN's volumes for metals with moments on uranium ran from 4% too small to 7% too large.", "DFT can miss strong correlation in the 5f bands of uranium, so the real states at the Fermi level may be quite different.", "r²SCAN can give a metal moments that are too large, or that the real one lacks, and can choose the wrong order."], "caution": "The crystal's structure or ground state is in some doubt; see the notes after the results.", "values": {"filled_shells": {"U 6d": {"electrons_per_atom": 2.9, "centre_eV": -3.39, "lower_mark_eV": -8.9, "upper_mark_eV": -0.7}, "U 5f": {"electrons_per_atom": 2.9, "centre_eV": -0.61, "lower_mark_eV": -2.4, "upper_mark_eV": -0.2}, "Pt 5d": {"electrons_per_atom": 9.0, "centre_eV": -4.41, "lower_mark_eV": -6.4, "upper_mark_eV": -1.8}, "Cu 3d": {"electrons_per_atom": 9.7, "centre_eV": -3.79, "lower_mark_eV": -4.9, "upper_mark_eV": -2.4}, "Si 3p": {"electrons_per_atom": 3.0, "centre_eV": -3.8, "lower_mark_eV": -7.0, "upper_mark_eV": -1.1}}, "states_at_the_fermi_level_per_eV_per_atom": 0.39, "mean_states_per_eV_per_atom_in_ranges_from_the_fermi_level": {"−1.5 to 0 eV": 0.75, "−0.3 to 0 eV": 0.5, "0 to 0.3 eV": 0.38, "0 to 1.5 eV": 0.77}, "shares_at_the_fermi_level_percent": {"U 5f": 56, "U 6d": 16, "Si 3p": 14, "Cu 3d": 4, "Pt 5d": 3, "the rest": 7}, "states_at_the_fermi_level_per_eV_per_atom_of_its_element": {"U 6d": 0.31, "U 5f": 1.09, "Pt 5d": 0.12, "Cu 3d": 0.049, "Si 3p": 0.13}}, "structure": {"cell": {"a": 4.007, "c": 10.123}, "sites": [["U", "2g", 0, 0.5, 0.2547], ["Pt", "1a", 0, 0, 0], ["Cu", "1b", 0.5, 0.5, 0], ["Cu", "1c", 0.5, 0.5, 0.5], ["Cu", "1d", 0, 0, 0.5], ["Si", "2g", 0, 0.5, 0.6308], ["Si", "2g", 0, 0.5, 0.8654]], "relaxed_in": "r²SCAN", "starting_structure": "a guess, made by putting other elements into another crystal's structure, and relaxing or resizing it with learned potentials"}, "ground_state": {"method": "r²SCAN", "program": "our DFT code", "energy_above_hull_meV_per_atom": 4, "magnetic_order": "antiferromagnetic"}, "notes_on_the_results": {"notes": ["Within 1.5 eV of the Fermi level the density of states, per eV and atom and averaged over about 0.1 eV, is highest (1.58) at −0.50 eV. It stays above half of that from −0.68 to −0.28 eV. Within 1.5 eV of the Fermi level it is lowest (0.35) at +0.10 eV.", "The remaining notes are on the crystal's structure and ground state.", "The ground state's moments on uranium are the spins alone, without the orbital moments that spin–orbit coupling brings. The real moments on uranium, and their order, may be quite different, and in many such metals they vanish."]}, "run_times": {"this_property": ["Our DFT code, r²SCAN single point with density of states (40 atoms, 100 k-points, 448-point k-mesh for the density of states, spin-polarised): 9.7 min on 16 vCPUs (Intel Xeon)."]}}